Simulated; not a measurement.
{"material": "P6₃mc BeO(0001)A on Pnma GdGaO₃(110)", "family": "junctions of semiconductors and insulators", "design": {"substrate": "GdGaO3", "film": "BeO", "fit": 1}, "method": "One abrupt interface between two stoichiometric slabs in vacuum, at 0 K, with the film strained to the substrate. Indices are on the axes of each space group's standard setting. Each crystal was relaxed beforehand in r²SCAN+rVV10 in VASP. The learned potential PET-MAD ranked its faces and endings, and with D3 chose the arrangement, and but for magnetic metals and some other magnets set the film's thinning and inner displacements and each slab's far face, which DFT holds as they are. r²SCAN+rVV10 in our DFT code (PAW, 480 eV, dipole correction) relaxed up to 6 Å on each side of the interface, and the same atoms of each slab alone, for up to three pairs of endings. The values are those of the pair with the highest work of separation less the cost of its two cuts, which is the potential's less what the bare slabs gain in DFT. Band edges are those of the unstrained bulk crystals in HSE06, plus any spin–orbit shift from r²SCAN in VASP, lined up by the atoms' potentials in each slab's middle, and followed to the interface along any field there.", "check_against_measurements": {"summary": "The valence offsets were compared with published measurements on 103 pairs, whatever face was measured, and the conduction offsets on 40, many of them derived from measured gaps. They were 0.91 and 0.93 eV off (root mean square). Half of the valence offsets were within 0.38 eV, but 19 missed by over 1 eV, and the worst by 3.9 eV. Sorted afterwards, those with a face that is said to be made neutral by a partly filled plane, or with a warning of a field, did no better than predicting no change, and those with a gap of over 6 eV were about 1.2 eV off. The work and the dipole are unchecked. About a fifth of the library was added after this comparison: most of its magnets, ordered alloys and semimetals, every crystal of over 24 atoms, and those with Pr, Nd or a noble gas.", "properties": {"valence offset": {"bar": "missed, with a mean error in a change of 0.92 eV, against a bar of 0.35 and 1.76 for predicting no change", "least_change_taken_as_resolved": "0.95 eV"}, "conduction offset": {"bar": "missed, with a mean error in a change of 0.70 eV, against a bar of 0.35 and 1.42 for predicting no change", "least_change_taken_as_resolved": "0.95 eV"}}}, "known_limit": "Where our DFT code holds a lanthanide's 4f shell in the core, it uses pslibrary's PAW files with an added f projector. That projector was set by agreement with VASP, so a repeat in VASP isn't wholly independent.", "warnings": ["The 4f electrons of Gd are held in the core, as for a trivalent atom, by pslibrary's PAW files with an added f projector that was set by agreement with VASP.", "Nothing tests how far the two crystals would react in time, or whether this interface could be grown. Other faces, endings or oxygen contents can give very different values."], "caution": "Some of these results are doubtful; see the notes after them.", "substrate": {"formula": "GdGaO3", "space_group": "Pnma", "lattice_lengths_A": [5.528, 7.578, 5.285], "face": "(110)", "cells_in_the_ending": 1, "outer_planes_before_relaxing": "GdO, O at 0.4 Å, O at 0.7 Å, Ga₂ at 1.4 Å (the cut goes through a plane of Gd₂O₄, and leaves it partly filled, with GdO₂)", "on_the_relaxed_bare_face": "each element's outermost atom lies at a depth of 0.0 Å for Gd, 0.0 Å for O and 1.2 Å for Ga", "hse06_gap_eV": 5.82, "r2scan_rvv10_gap_without_spin_orbit_coupling_eV": 4.77, "spin_orbit_coupling_included": true, "bare_ionisation_energy_eV": 6.69, "bare_electron_affinity_eV": 0.86}, "film": {"formula": "BeO", "space_group": "P6_3mc", "lattice_lengths_A": [2.689, 2.689, 4.366], "face": "(0001)A", "cells_in_the_ending": 4, "outer_planes_before_relaxing": "Be₃, O₄ at 0.5 Å, Be₄ at 2.2 Å, O₄ at 2.7 Å", "on_the_relaxed_bare_face": "each element's outermost atom lies at a depth of 0.0 Å for Be and 0.2 Å for O", "note": "The lattice lengths are the unstrained crystal's, and the bare levels the strained film's.", "hse06_gap_eV": 9.59, "r2scan_rvv10_gap_without_spin_orbit_coupling_eV": 8.51, "spin_orbit_coupling_included": false, "bare_ionisation_energy_eV": 7.35, "bare_electron_affinity_eV": -2.25}, "fit": "8 cells of BeO(0001)A on 1 of GdGaO₃(110), with [11-20] along [001], in 49.6 Å² and 234 atoms; the film is strained by +0.7% and −1.7% in the plane and +0.2% along its normal", "values": {"valence_offset_eV": 0.27, "conduction_offset_eV": 4.04, "work_of_separation_J_per_m2": 2.1, "shortest_distance_across_A": 1.63, "interface_dipole_eV": 0.93, "alignment": "staggered (type II), with the lower conduction edge in GdGaO₃ and the higher valence edge in BeO"}, "standard_errors": {"work_of_separation_J_per_m2": 0.13, "valence_offset_eV": 1.84, "conduction_offset_eV": 1.84, "interface_dipole_eV": 1.18, "shortest_distance_across_A": 0.06}, "definitions": {"valence_offset_eV": "The film's valence edge less the substrate's.", "conduction_offset_eV": "The film's conduction edge less the substrate's.", "work_of_separation_J_per_m2": "The energy to part the interface into two relaxed slabs, with the film still strained.", "shortest_distance_across_A": "The shortest distance between an atom of the substrate and one of the film.", "interface_dipole_eV": "How far joining raises the film's levels against the substrate's, from where a common vacuum level puts them.", "standard_errors": "Rough allowances for tied endings, a field in a slab, charge in r²SCAN's bands or a semimetal's gap on the k-mesh. They aren't statistical, and leave out the method's own error."}, "search": ["the learned potential PET-MAD, with D3's dispersion, relaxed 64 placings of 4 pairs of endings, and has a work of separation of 2.22 J/m² for this one", "GdGaO₃ ends, before relaxing and in one cell of its face, in GdO, O at 0.4 Å, O at 0.7 Å, Ga₂ at 1.4 Å (the cut goes through a plane of Gd₂O₄, and leaves it partly filled, with GdO₂)", "BeO(0001)A is made neutral by a partly filled outer plane, and ends, before relaxing and in 4 cells of its face, in Be₃, O₄ at 0.5 Å, Be₄ at 2.2 Å, O₄ at 2.7 Å", "the potential has no spin, and was given Y in place of Gd"], "other_endings": ["in the same DFT with GdGaO₃ ending in O₂, GdO at 0.5 Å, Ga₂ at 1.3 Å, GdO at 2.0 Å (the cut goes through a plane of GdO₄, and leaves it partly filled, with O₂) and BeO ending in O, Be₄ at 1.7 Å, O₄ at 2.2 Å, which ranks 0.13 J/m² behind: valence offset −3.39 eV, conduction offset +0.39 eV, dipole −1.39 eV and work of separation 2.37 J/m², with a bare ionisation energy of 7.89 eV for GdGaO₃, a bare ionisation energy of 9.89 eV for BeO and Be–O nearest across (its joined cell's furthest atom, of O, moved 2.56 Å; less sure, for a field in a slab, states deep in a bare slab's gap, a rearranged joined cell and a rearranged bare slab)", "in the same DFT with BeO ending in O, Be₄ at 1.7 Å, O₄ at 2.2 Å, which ranks 0.16 J/m² behind: valence offset −3.21 eV, conduction offset +0.56 eV, dipole −0.01 eV and work of separation 2.39 J/m², with a bare ionisation energy of 9.89 eV for BeO and Be–O nearest across (its joined cell's furthest atom, of Gd, moved 0.83 Å; less sure, for a field in a slab, states deep in a bare slab's gap and a rearranged bare slab)", "another pair of endings ties with the first, in this ranking or in the potential's alone, so its values could have come first"], "bonding": "shortest distance across 1.63 Å (Be–O, the film's atom first); contacts within 1.17 times their covalent radii and 0.7 Å of both atoms' shortest: Be–O 6.1 per nm² at 1.63–1.70 Å, O–Gd 6.1 per nm² at 2.26–2.29 Å", "structure": {"cell_A": [[5.285, 0.0, 0.0], [0.0, 9.381, 0.0], [0.0, 0.0, 53.76]], "symbols": "Gd O O O Ga Ga O Gd O O O O Gd O Ga Ga O Gd O O O O Gd O Ga Ga O Gd O O O O Gd O Ga Ga O Gd O O O O Gd O Ga Ga O Gd O O O O Gd O Ga Ga O Gd O O O O Gd O Ga Ga O Gd O O O O Gd O Ga Ga O Gd O O O O Gd O Ga Ga O O O Gd Be O O O O Be Be Be Be O O O O Be Be Be Be O O O O Be Be Be Be O O O O Be Be Be Be O O O O Be Be Be Be O O O O Be Be Be Be O O O O Be Be Be Be O O O O Be Be Be Be O O O O Be Be Be Be O O O O Be Be Be Be O O O O Be Be Be Be O O O O Be Be Be Be O O O O Be Be Be Be O O O O Be Be Be Be O O O O Be Be Be Be O O O O Be Be Be Be O O O O Be Be Be Be O O O O Be Be Be", "substrate_atoms": 90, "positions_from_the_learned_potential_A": [[2.75, 2.22, 6.91], [2.02, 0.13, 6.94], [4.97, 2.17, 7.02], [3.38, 4.31, 7.37], [5.04, 3.76, 8.08], [2.6, 8.36, 8.19], [1.68, 2.62, 8.73], [0.22, 0.82, 8.82], [0.53, 5.26, 8.85], [3.53, 7.03, 9.07], [1.02, 8.11, 9.2], [3.36, 0.39, 9.29], [2.63, 4.95, 9.36], [4.31, 2.94, 9.66], [2.7, 2.01, 10.3], [5.24, 6.72, 10.05], [1.1, 1.03, 10.88], [2.55, 8.4, 11.1], [2.1, 3.65, 11.2], [4.23, 5.41, 11.25], [1.56, 6.37, 11.31], [4.72, 8.11, 11.47], [5.21, 3.39, 11.65], [3.7, 1.38, 11.83], [0.0, 0.39, 12.42], [2.64, 5.08, 12.42], [1.6, 8.81, 13.08], [0.09, 6.82, 13.25], [0.53, 2.02, 13.4], [3.69, 3.79, 13.53], [1.05, 4.75, 13.54], [3.17, 6.52, 13.67], [2.73, 1.72, 13.81], [4.24, 9.11, 13.99], [2.64, 8.15, 14.65], [0.0, 3.46, 14.65], [1.05, 7.18, 15.31], [2.55, 5.19, 15.48], [2.12, 0.39, 15.63], [4.24, 2.16, 15.76], [1.6, 3.12, 15.77], [4.76, 4.89, 15.9], [5.2, 0.09, 16.05], [3.69, 7.48, 16.22], [0.0, 6.52, 16.88], [2.64, 1.83, 16.88], [1.6, 5.55, 17.54], [0.09, 3.56, 17.72], [0.53, 8.14, 17.86], [3.69, 0.53, 17.99], [1.05, 1.49, 18.01], [3.17, 3.26, 18.13], [2.73, 7.84, 18.28], [4.24, 5.86, 18.45], [2.64, 4.89, 19.12], [0.0, 0.2, 19.12], [1.05, 3.92, 19.78], [2.55, 1.93, 19.95], [2.12, 6.52, 20.1], [4.24, 8.28, 20.22], [1.6, 9.24, 20.24], [4.76, 1.63, 20.37], [5.2, 6.21, 20.51], [3.69, 4.23, 20.69], [0.01, 3.27, 21.35], [2.65, 7.93, 21.38], [1.6, 2.28, 21.96], [0.06, 0.28, 22.12], [0.57, 4.93, 22.28], [3.72, 6.65, 22.41], [1.05, 7.63, 22.54], [3.18, 9.37, 22.6], [2.73, 4.62, 22.64], [4.2, 2.59, 22.88], [2.61, 1.63, 23.52], [0.01, 6.36, 23.69], [0.99, 0.71, 24.12], [2.55, 8.13, 24.49], [1.98, 3.29, 24.52], [4.26, 4.95, 24.44], [1.73, 6.03, 24.75], [4.67, 7.77, 24.89], [5.09, 2.89, 24.92], [3.61, 0.95, 25.12], [0.08, 9.35, 25.63], [2.75, 4.74, 25.53], [1.63, 8.67, 26.51], [0.3, 1.59, 26.67], [3.65, 3.62, 26.64], [2.59, 1.47, 27.16], [3.93, 2.22, 46.85], [0.04, 7.63, 46.28], [3.93, 0.75, 46.28], [2.54, 7.64, 46.27], [1.29, 0.64, 46.12], [2.52, 1.38, 45.62], [3.93, 8.47, 45.88], [0.06, 1.38, 45.62], [1.29, 8.57, 45.62], [2.61, 1.45, 44.01], [3.93, 8.48, 44.13], [5.26, 1.45, 44.01], [1.29, 8.48, 44.01], [5.25, 7.69, 43.51], [3.93, 0.65, 43.5], [2.62, 7.69, 43.51], [1.29, 0.65, 43.47], [5.25, 7.68, 41.85], [3.93, 0.65, 41.85], [2.61, 7.68, 41.85], [1.29, 0.65, 41.85], [2.61, 1.44, 41.32], [3.93, 8.47, 41.32], [5.26, 1.44, 41.32], [1.29, 8.47, 41.32], [2.61, 1.44, 39.67], [3.93, 8.48, 39.67], [5.26, 1.44, 39.67], [1.29, 8.48, 39.67], [5.25, 7.69, 39.13], [3.93, 0.65, 39.13], [2.61, 7.69, 39.13], [1.29, 0.65, 39.13], [5.25, 7.68, 37.48], [3.93, 0.65, 37.48], [2.61, 7.68, 37.48], [1.29, 0.65, 37.48], [2.61, 1.44, 36.94], [3.93, 8.47, 36.94], [5.26, 1.44, 36.94], [1.29, 8.47, 36.94], [2.61, 1.44, 35.29], [3.93, 8.48, 35.29], [5.26, 1.44, 35.29], [1.29, 8.48, 35.29], [5.25, 7.69, 34.75], [3.93, 0.65, 34.75], [2.61, 7.69, 34.75], [1.29, 0.65, 34.75], [5.25, 7.68, 33.1], [3.93, 0.65, 33.1], [2.61, 7.68, 33.1], [1.29, 0.65, 33.1], [2.61, 1.44, 32.56], [3.93, 8.47, 32.56], [5.26, 1.44, 32.56], [1.29, 8.47, 32.56], [2.62, 1.44, 30.92], [3.95, 8.49, 30.88], [5.25, 1.44, 30.91], [1.3, 8.48, 30.94], [0.02, 7.66, 30.32], [3.93, 0.68, 30.36], [2.6, 7.7, 30.44], [1.32, 0.64, 30.36], [0.03, 7.76, 28.72], [3.99, 0.61, 28.64], [2.64, 7.67, 28.75], [1.3, 0.6, 28.77], [4.0, 8.42, 28.61], [0.05, 1.44, 28.28], [1.32, 8.44, 28.16], [1.29, 6.91, 46.85], [2.68, 2.94, 46.28], [1.29, 5.44, 46.28], [5.19, 2.95, 46.27], [3.93, 5.33, 46.12], [5.16, 6.07, 45.62], [1.29, 3.78, 45.88], [2.7, 6.07, 45.62], [3.93, 3.88, 45.62], [5.25, 6.14, 44.01], [1.29, 3.79, 44.13], [2.61, 6.14, 44.01], [3.93, 3.79, 44.01], [2.6, 3.0, 43.51], [1.29, 5.34, 43.5], [5.26, 3.0, 43.51], [3.93, 5.34, 43.47], [2.61, 2.99, 41.85], [1.29, 5.34, 41.85], [5.25, 2.99, 41.85], [3.93, 5.34, 41.85], [5.26, 6.13, 41.32], [1.29, 3.78, 41.32], [2.61, 6.13, 41.32], [3.93, 3.78, 41.32], [5.26, 6.13, 39.67], [1.29, 3.79, 39.67], [2.61, 6.13, 39.67], [3.93, 3.79, 39.67], [2.61, 3.0, 39.13], [1.29, 5.34, 39.13], [5.25, 3.0, 39.13], [3.93, 5.34, 39.13], [2.61, 2.99, 37.48], [1.29, 5.34, 37.48], [5.25, 2.99, 37.48], [3.93, 5.34, 37.48], [5.26, 6.13, 36.94], [1.29, 3.78, 36.94], [2.61, 6.13, 36.94], [3.93, 3.78, 36.94], [5.26, 6.13, 35.29], [1.29, 3.79, 35.29], [2.61, 6.13, 35.29], [3.93, 3.79, 35.29], [2.61, 3.0, 34.75], [1.29, 5.34, 34.75], [5.25, 3.0, 34.75], [3.93, 5.34, 34.75], [2.61, 2.99, 33.1], [1.29, 5.34, 33.1], [5.25, 2.99, 33.1], [3.93, 5.34, 33.1], [5.26, 6.13, 32.56], [1.29, 3.78, 32.56], [2.61, 6.13, 32.56], [3.93, 3.78, 32.56], [5.25, 6.15, 30.93], [1.27, 3.79, 30.91], [2.61, 6.14, 30.92], [3.92, 3.79, 30.94], [2.62, 2.97, 30.39], [1.26, 5.39, 30.37], [5.21, 2.99, 30.44], [3.97, 5.34, 30.34], [2.56, 3.03, 28.78], [1.33, 5.33, 28.73], [5.22, 3.0, 28.78], [3.88, 5.3, 28.76], [1.25, 3.84, 28.69], [2.63, 6.1, 28.61], [3.88, 3.85, 28.26]], "relaxed_positions_A": [[2.75, 2.22, 6.91], [2.02, 0.13, 6.94], [4.97, 2.17, 7.02], [3.38, 4.31, 7.37], [5.04, 3.76, 8.08], [2.6, 8.36, 8.19], [1.68, 2.62, 8.73], [0.22, 0.82, 8.82], [0.53, 5.26, 8.85], [3.53, 7.03, 9.07], [1.02, 8.11, 9.2], [3.36, 0.39, 9.29], [2.63, 4.95, 9.36], [4.31, 2.94, 9.66], [2.7, 2.01, 10.3], [5.24, 6.72, 10.05], [1.1, 1.03, 10.88], [2.55, 8.4, 11.1], [2.1, 3.65, 11.2], [4.23, 5.41, 11.25], [1.56, 6.37, 11.31], [4.72, 8.11, 11.47], [5.21, 3.39, 11.65], [3.7, 1.38, 11.83], [0.0, 0.39, 12.42], [2.64, 5.08, 12.42], [1.6, 8.81, 13.08], [0.09, 6.82, 13.25], [0.53, 2.02, 13.4], [3.69, 3.79, 13.53], [1.05, 4.75, 13.54], [3.17, 6.52, 13.67], [2.73, 1.72, 13.81], [4.24, 9.11, 13.99], [2.64, 8.15, 14.65], [0.0, 3.46, 14.65], [1.05, 7.18, 15.31], [2.55, 5.19, 15.48], [2.12, 0.39, 15.63], [4.24, 2.16, 15.76], [1.6, 3.12, 15.77], [4.76, 4.89, 15.9], [5.2, 0.09, 16.05], [3.69, 7.48, 16.22], [0.0, 6.52, 16.88], [2.64, 1.83, 16.88], [1.6, 5.55, 17.54], [0.09, 3.56, 17.72], [0.53, 8.14, 17.86], [3.69, 0.53, 17.99], [1.05, 1.49, 18.01], [3.17, 3.26, 18.13], [2.73, 7.84, 18.28], [4.24, 5.86, 18.45], [2.64, 4.89, 19.12], [0.0, 0.2, 19.12], [1.05, 3.92, 19.78], [2.55, 1.93, 19.95], [2.12, 6.52, 20.1], [4.24, 8.28, 20.22], [1.6, 9.24, 20.24], [4.76, 1.63, 20.37], [5.2, 6.21, 20.51], [3.69, 4.23, 20.69], [0.0, 3.27, 21.35], [2.64, 7.93, 21.38], [1.57, 2.3, 22.0], [0.06, 0.27, 22.14], [0.52, 4.9, 22.33], [3.72, 6.68, 22.44], [1.06, 7.6, 22.53], [3.14, 9.38, 22.58], [2.72, 4.62, 22.66], [4.18, 2.58, 22.89], [2.61, 1.63, 23.53], [0.01, 6.35, 23.7], [1.02, 0.71, 24.17], [2.55, 8.11, 24.49], [2.03, 3.26, 24.58], [4.24, 4.97, 24.48], [1.71, 5.99, 24.75], [4.71, 7.79, 24.87], [5.1, 2.91, 24.92], [3.64, 0.93, 25.12], [0.08, 9.36, 25.66], [2.75, 4.74, 25.57], [1.62, 8.67, 26.57], [0.27, 1.59, 26.73], [3.65, 3.65, 26.71], [2.59, 1.48, 27.17], [3.93, 2.22, 46.92], [0.03, 7.64, 46.35], [3.93, 0.75, 46.35], [2.54, 7.64, 46.35], [1.29, 0.64, 46.2], [2.52, 1.38, 45.7], [3.93, 8.48, 45.96], [0.06, 1.38, 45.69], [1.29, 8.57, 45.7], [2.61, 1.45, 44.09], [3.93, 8.48, 44.21], [5.25, 1.45, 44.08], [1.29, 8.48, 44.09], [5.24, 7.7, 43.58], [3.93, 0.65, 43.58], [2.62, 7.7, 43.58], [1.29, 0.65, 43.55], [5.25, 7.68, 41.93], [3.93, 0.65, 41.93], [2.61, 7.68, 41.93], [1.29, 0.65, 41.93], [2.61, 1.44, 41.4], [3.93, 8.47, 41.4], [5.25, 1.44, 41.4], [1.29, 8.47, 41.4], [2.61, 1.45, 39.74], [3.93, 8.48, 39.74], [5.25, 1.45, 39.74], [1.29, 8.48, 39.74], [5.25, 7.69, 39.21], [3.93, 0.66, 39.21], [2.61, 7.69, 39.21], [1.29, 0.66, 39.21], [5.25, 7.68, 37.56], [3.93, 0.65, 37.56], [2.61, 7.68, 37.56], [1.29, 0.65, 37.56], [2.61, 1.44, 37.02], [3.93, 8.47, 37.02], [5.25, 1.44, 37.02], [1.29, 8.47, 37.02], [2.61, 1.45, 35.37], [3.93, 8.48, 35.37], [5.25, 1.45, 35.37], [1.29, 8.48, 35.37], [5.25, 7.69, 34.83], [3.93, 0.66, 34.83], [2.61, 7.69, 34.83], [1.29, 0.66, 34.83], [5.25, 7.68, 33.18], [3.93, 0.65, 33.18], [2.61, 7.68, 33.18], [1.29, 0.65, 33.18], [2.61, 1.44, 32.64], [3.93, 8.47, 32.64], [5.25, 1.44, 32.64], [1.29, 8.47, 32.64], [2.62, 1.44, 31.0], [3.94, 8.49, 30.97], [5.25, 1.44, 30.99], [1.3, 8.48, 31.02], [0.02, 7.67, 30.39], [3.92, 0.68, 30.43], [2.6, 7.7, 30.51], [1.31, 0.64, 30.42], [0.03, 7.76, 28.79], [3.98, 0.61, 28.72], [2.64, 7.67, 28.82], [1.29, 0.61, 28.84], [4.0, 8.42, 28.67], [0.04, 1.44, 28.34], [1.31, 8.44, 28.22], [1.29, 6.91, 46.92], [2.68, 2.95, 46.35], [1.29, 5.44, 46.35], [5.18, 2.95, 46.35], [3.93, 5.33, 46.2], [5.16, 6.07, 45.7], [1.29, 3.79, 45.96], [2.7, 6.07, 45.69], [3.93, 3.88, 45.7], [5.25, 6.14, 44.09], [1.29, 3.79, 44.21], [2.61, 6.14, 44.08], [3.93, 3.79, 44.09], [2.6, 3.01, 43.58], [1.29, 5.34, 43.58], [5.26, 3.01, 43.58], [3.93, 5.34, 43.55], [2.61, 2.99, 41.93], [1.29, 5.34, 41.93], [5.25, 2.99, 41.93], [3.93, 5.34, 41.93], [5.25, 6.13, 41.4], [1.29, 3.78, 41.4], [2.61, 6.13, 41.4], [3.93, 3.78, 41.4], [5.25, 6.14, 39.74], [1.29, 3.79, 39.74], [2.61, 6.14, 39.74], [3.93, 3.79, 39.74], [2.61, 3.0, 39.21], [1.29, 5.35, 39.21], [5.25, 3.0, 39.21], [3.93, 5.35, 39.21], [2.61, 2.99, 37.56], [1.29, 5.34, 37.56], [5.25, 2.99, 37.56], [3.93, 5.34, 37.56], [5.25, 6.13, 37.02], [1.29, 3.78, 37.02], [2.61, 6.13, 37.02], [3.93, 3.78, 37.02], [5.25, 6.14, 35.37], [1.29, 3.79, 35.37], [2.61, 6.14, 35.37], [3.93, 3.79, 35.37], [2.61, 3.0, 34.83], [1.29, 5.35, 34.83], [5.25, 3.0, 34.83], [3.93, 5.35, 34.83], [2.61, 2.99, 33.18], [1.29, 5.34, 33.18], [5.25, 2.99, 33.18], [3.93, 5.34, 33.18], [5.25, 6.13, 32.64], [1.29, 3.78, 32.64], [2.61, 6.13, 32.64], [3.93, 3.78, 32.64], [5.25, 6.15, 31.01], [1.27, 3.79, 30.99], [2.6, 6.15, 31.0], [3.92, 3.79, 31.03], [2.62, 2.98, 30.47], [1.25, 5.39, 30.45], [5.21, 2.98, 30.5], [3.96, 5.34, 30.42], [2.56, 3.03, 28.85], [1.32, 5.33, 28.83], [5.21, 3.0, 28.85], [3.88, 5.31, 28.85], [1.25, 3.84, 28.77], [2.62, 6.1, 28.68], [3.88, 3.87, 28.32]], "largest_force_eV_per_A": 0.033}, "notes_on_the_results": {"warnings": ["GdGaO₃'s bare levels, and so the dipole, are those of its partly filled plane, and may be far from a real surface's. So may the line-up, where the crystals hardly bond.", "The slab of BeO carries a field, by which its levels are put 1.41 eV higher at the interface than in its middle. The values are less sure for that.", "Alone, the slab of BeO has states deep in its gap, as a face that isn't fully reconstructed does. Its bare levels, the dipole and the work may therefore be far from a real surface's, and so may the line-up where the crystals hardly bond."]}, "run_times": ["structure search with the learned potential PET-MAD and D3 (234 atoms): 895 s on 16 vCPUs (AMD EPYC).", "r²SCAN+rVV10 potentials and edges of a bulk crystal in our DFT code (20 atoms): 6 s on 16 vCPUs (AMD EPYC).", "HSE06 band edges of a bulk crystal in our DFT code (20 atoms): 21 s on 60 vCPUs (AMD EPYC).", "r²SCAN+rVV10 potentials and edges of a bulk crystal in our DFT code (4 atoms): 3 s on 16 vCPUs (AMD EPYC).", "HSE06 band edges of a bulk crystal in our DFT code (4 atoms): 4 s on 16 vCPUs (AMD EPYC).", "r²SCAN+rVV10 relaxation of a slab in our DFT code, 8 runs (90 to 234 atoms): 329 to 4,220 s each on 16 vCPUs (AMD EPYC, Intel Xeon).", "r²SCAN+rVV10 single point of a slab in our DFT code, 5 runs (90 to 234 atoms): 96 to 1,041 s each on 16 vCPUs (AMD EPYC, Intel Xeon).", "r²SCAN+rVV10 relaxation of a slab in our DFT code, 2 runs (144 atoms): 61 to 223 s each on 16 vCPUs (AMD EPYC, Intel Xeon).", "r²SCAN+rVV10 single point of a slab in our DFT code, 2 runs (144 atoms): 32 to 34 s each on 16 vCPUs (AMD EPYC)."]}